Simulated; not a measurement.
{"subject": "Segregation of O to the Σ5 (210)[001] symmetric tilt boundary of Ir (fcc)", "series": ["Guests at the Σ5 (210)[001] symmetric tilt boundary of Ir (fcc), in which the guest changes", "O at the grain boundaries of Ir (fcc), in which the boundary changes", "O at the Σ5 (210)[001] symmetric tilt boundary of fcc metals, in which the host changes"], "method": "Plane-wave PAW r²SCAN, at a cutoff of 570 eV, with no spin–orbit coupling, zero-point energy or entropy. The periodic cell has 150 sites and one guest for every 0.83 nm² of the boundary, 8.6 Å from its images. Its size is fixed, and its second boundary, whose atoms are held, is 13.3 Å away. The learned potential PET-MAD proposed forms at the boundary from 62 starts. r²SCAN relaxed 6 of those forms, mostly the likeliest to be lowest. The perfect crystal, in a cell of 108 sites, was searched likewise. The starts had the guest both on sites and in holes, and an atom that it replaces goes to the perfect crystal. The boundary has more symmetry than the whole cell, so some of the forms that were relaxed may be near copies. Only the lowest of any that match is listed. A guest beside a vacancy wasn't tried, and a large one may lie lower there. Relaxations ran to 0.015 eV/Å, looser than the program's default, on 5 k-points with a Gaussian smearing of 0.25 eV. Each energy is a single point on 25 k-points, at a smearing of 0.15 eV, with a search for lower electronic states, extrapolated to no smearing. In those the program solves a few k-points and interpolates to the rest, which isn't its default, and the search's trials take a coarser mesh. The other cells' meshes are about as dense. The other methods are such single points on r²SCAN's lowest structures, scaled to their own volume of Ir: PBEsol (510 eV, lengths × 0.9959) and RPBE (510 eV, lengths × 1.011). Neighbours are an element's atoms up to 1.25 times as far as its nearest. A segregation energy is a form's energy less that of the guest's lowest form in the perfect crystal, so a negative one means that the boundary binds it. Whether the guest would dissolve or precipitate isn't tested.", "known_errors": "In our tests on 14 cases in metals, twice the area moved the lowest segregation energy by 0.04 eV on average (6% of the mean size, and at most 0.20 eV), and the change in the work of separation by 0.05 eV on average (5% of the mean size, and at most 0.39 eV). Harder searches on other potentials found a form over 0.05 eV lower, in the bulk or at the boundary, in none of 40 random cases, and on the faces in 1 of 40.", "lab_check": "This sort missed its lab check, of segregation energies in metals. Differences between guests' enthalpies in one metal were off by 0.43 eV, or 139% of their measured size. The median of three of our higher-energy boundaries stood for a polycrystal. Ours is the lowest site's energy at 0 K, while a measurement is made hot, and averages over many sites.", "clean_boundary": {"method": "r²SCAN", "crystal": "fcc", "sigma": 5, "disorientation_deg": 36.87, "energy_J_m2": 1.634, "excess_volume_A": 0.4, "work_of_separation_J_m2": 5.07, "roomiest_hole_radius_A": 2.25, "roomiest_hole_radius_in_the_bulk_A": 1.92, "repeat_in_coincidence_cells": 1, "found_by": "A search of 5,099 trials on interatomic potentials, ranked by the learned PET-MAD, varied the grains' slide, the boundary's number of atoms and its repeat, at the crystal's composition. r²SCAN relaxed the lowest candidates, and this is the lowest of those that ended soundly, or the simplest that ties with it."}, "in_the_perfect_crystal": [{"form": "in place of Ir", "r²SCAN": {"site_without_the_guest": {"neighbours": "12 Ir at a mean 2.72 Å", "Voronoi_volume_A3": 14.2}, "guest_off_that_site_A": 1.2, "guest_to_neighbours_A": {"Ir": [1.98, 1.98, 1.98]}, "guest_Voronoi_volume_A3": 13.6, "largest_move_of_the_host_A": 0.14, "guest_Bader_charge_e": -0.85}}, {"form": "interstitial", "r²SCAN": {"nearest_site_of_the_clean_cell_A": 1.66, "guest_to_neighbours_A": {"Ir": [1.94, 1.94, 1.94, 1.94]}, "guest_Voronoi_volume_A3": 10.7, "largest_move_of_the_host_A": 0.28, "guest_Bader_charge_e": -0.95, "above_the_lowest_eV": 0.3}}], "at_the_boundary": [{"form": "interstitial, 0.3 Å from the plane", "r²SCAN": {"nearest_site_of_the_clean_cell_A": 1.58, "guest_to_neighbours_A": {"Ir": [2.02, 2.03, 2.1, 2.34, 2.48]}, "guest_Voronoi_volume_A3": 12.3, "largest_move_of_the_host_A": 0.47, "guest_Bader_charge_e": -0.92, "segregation_energy_eV": -1.36}}, {"form": "interstitial, on the plane", "r²SCAN": {"nearest_site_of_the_clean_cell_A": 1.58, "guest_to_neighbours_A": {"Ir": [1.93, 1.93, 1.93]}, "guest_Voronoi_volume_A3": 12.0, "largest_move_of_the_host_A": 0.35, "guest_Bader_charge_e": -0.88, "segregation_energy_eV": -1.11}}, {"form": "in place of Ir, 1.1 Å from the plane", "r²SCAN": {"site_without_the_guest": {"neighbours": "10 Ir at a mean 2.68 Å", "Voronoi_volume_A3": 14.9}, "guest_off_that_site_A": 1.26, "guest_to_neighbours_A": {"Ir": [2.0, 2.02, 2.03]}, "guest_Voronoi_volume_A3": 14.1, "largest_move_of_the_host_A": 0.27, "guest_Bader_charge_e": -0.89, "segregation_energy_eV": -1.09}}, {"form": "interstitial, 1.3 Å from the plane", "r²SCAN": {"nearest_site_of_the_clean_cell_A": 1.56, "guest_to_neighbours_A": {"Ir": [1.97, 2.0, 2.03, 2.03]}, "guest_Voronoi_volume_A3": 11.7, "largest_move_of_the_host_A": 0.48, "guest_Bader_charge_e": -0.94, "segregation_energy_eV": -1.07}}], "lowest_form": {"segregation_energy_eV": {"r²SCAN": -1.36, "PBEsol": -1.55, "RPBE": -1.24}, "agreement": "The methods agree on the sign. In r²SCAN, PBEsol and RPBE the boundary binds the guest. They span 0.31 eV, or 20% of the largest."}, "cohesion": {"method": "The cell is parted at the weakest cut that was found for the clean boundary (others may be as weak) by 13 Å of vacuum, with a dipole correction, and relaxed. The change in the work of separation is the guest's energy on the faces less that in its lowest form at the boundary (Rice and Wang's measure), so a positive one strengthens it and a negative one embrittles it. This is ideal brittle parting, with no plasticity, and it matters only as far as the guest gathers there. r²SCAN relaxed 4 of the potential's forms on the faces.", "lab_check": "This sort passed its lab check, of the sign of a guest's effect on cohesion in metals. Most of those measurements are loose, and the size of the change is unchecked.", "doubts": ["Some of these results are doubtful; see the notes after them."], "with_the_guest_in_its_lowest_form_on_or_just_under_either_face": {"form": "added, 0.9 Å beyond the outermost plane of a face", "r²SCAN": {"guest_to_neighbours_A": {"Ir": [2.03, 2.1, 2.1]}, "largest_move_of_the_host_A": 0.13, "guest_Bader_charge_e": -0.84, "change_in_work_function_eV": 0.13, "segregation_energy_eV": -4.19}, "change_in_work_of_separation_eV_per_guest": {"r²SCAN": -2.82, "PBEsol": -2.95, "RPBE": -2.85}, "at_this_coverage": {"r²SCAN": {"J_m2": -0.55, "percent_of_the_clean_work": -10.8}}, "agreement": "The methods agree on the sign. In r²SCAN, PBEsol and RPBE it lowers the work of this parting, which may not be the easiest. They span 0.13 eV, or 4% of the largest."}, "with_the_guest_left_where_that_cut_finds_it": {"form": "added, 1.1 Å beyond the outermost plane of a face", "r²SCAN": {"guest_to_neighbours_A": {"Ir": [1.88, 1.99]}, "largest_move_of_the_host_A": 0.14, "guest_Bader_charge_e": -0.79, "change_in_work_function_eV": 0.16, "segregation_energy_eV": -4.04}, "change_in_work_of_separation_eV_per_guest": {"r²SCAN": -2.67, "PBEsol": -2.79, "RPBE": -2.8}, "at_this_coverage": {"r²SCAN": {"J_m2": -0.52, "percent_of_the_clean_work": -10.2}}, "agreement": "The methods agree on the sign. In r²SCAN, PBEsol and RPBE it lowers the work of this parting, which may not be the easiest. They span 0.13 eV, or 5% of the largest."}, "notes_on_the_results": {"doubts": ["A form on the faces that relaxed about 0.3 eV lower isn't counted, since in it the guest and another defect lie apart.", "So its faces are metastable, and the value of a guest that disturbs them is unsure by up to about 0.5 eV."]}}, "structure": {"about": "The lowest form at the boundary, relaxed in r²SCAN, in Å, from the guest outwards. The boundary is normal to z.", "cell": [[9.612, 4.299, 0.0], [0.0, 8.598, 0.0], [0.0, 0.0, 26.601]], "atoms": "O 0.00 0.00 0.00; Ir 1.02 0.40 -1.70; Ir -1.29 1.55 0.26; Ir -1.15 -1.50 -0.90; Ir 0.88 0.28 2.15; Ir -1.16 -1.57 1.54; Ir 2.84 1.15 0.29; Ir 0.87 2.94 -0.95; Ir 2.81 -1.41 -0.94; Ir 0.84 2.85 1.47; Ir 0.84 -3.20 0.29; Ir -1.07 2.06 -2.50; Ir -3.00 0.35 -1.62; Ir 2.76 -1.47 1.46; Ir 0.86 -2.23 -2.51; Ir -1.06 -0.49 -3.39; Ir -3.01 0.30 2.14; Ir -1.10 2.01 3.03; Ir 0.84 -2.29 3.05; Ir -1.09 -0.54 3.94; Ir 2.79 2.12 -2.56; Ir -3.05 2.94 -0.97; Ir -3.01 -3.16 0.28; Ir -1.06 -3.97 -1.64; Ir 2.78 -0.49 -3.44; Ir -3.07 2.89 1.50; Ir 0.85 1.22 -4.23; Ir -3.00 -2.22 -2.54; Ir 2.76 2.04 3.06; Ir -1.09 -4.04 2.18; Ir 2.75 -0.54 3.94; Ir -3.04 -2.28 3.09; Ir 0.83 1.16 4.74; Ir 4.68 0.37 -1.62; Ir 4.66 0.32 2.15; Ir 0.85 3.82 -3.43; Ir -2.98 1.22 -4.22; Ir -1.07 -3.08 -4.23; Ir 0.85 -1.36 -5.10; Ir 0.83 3.75 3.95; Ir 4.70 2.90 -0.95; Ir 2.79 4.66 -1.62; Ir 4.69 2.85 1.47; Ir -3.01 1.16 4.75; Ir 2.76 4.61 2.15; Ir -1.09 -3.14 4.77; Ir 0.83 -1.41 5.63; Ir -1.06 2.94 -5.11; Ir -2.99 -1.36 -5.10; Ir -1.07 0.36 -6.00; Ir -1.09 2.89 5.64; Ir 4.70 1.21 -4.25; Ir 2.78 2.95 -5.11; Ir -3.01 -1.41 5.63; Ir -2.99 -4.78 -3.43; Ir -1.09 0.31 6.53; Ir 2.77 0.35 -6.01; Ir 4.67 1.16 4.77; Ir 2.76 2.89 5.63; Ir -3.02 -4.84 3.96; Ir 4.70 3.81 -3.43; Ir 4.70 -1.36 -5.11; Ir 2.75 0.31 6.53; Ir 0.85 2.07 -6.80; Ir 4.69 5.43 0.28; Ir 4.67 3.76 3.95; Ir -1.07 -2.24 -6.78; Ir 4.67 -1.41 5.63; Ir 2.77 5.52 -4.23; Ir 0.84 2.02 7.31; Ir 0.85 4.65 -6.01; Ir 2.77 -2.24 -6.79; Ir -2.99 2.06 -6.79; Ir -1.09 -2.28 7.31; Ir 0.85 -0.52 -7.68; Ir 2.75 5.46 4.76; Ir -2.99 -3.94 -6.01; Ir 0.83 4.60 6.53; Ir 2.76 -2.28 7.31; Ir -3.01 2.02 7.31; Ir -3.01 -3.99 6.54; Ir -2.99 -0.52 -7.68; Ir 0.83 -0.56 8.21; Ir 4.70 6.38 -2.55; Ir 4.68 6.33 3.07; Ir 4.70 2.06 -6.79; Ir -1.07 3.78 -7.69; Ir -1.07 1.20 -8.56; Ir -3.01 -0.56 8.21; Ir 4.68 2.02 7.31; Ir 4.70 4.66 -6.00; Ir 2.77 3.78 -7.69; Ir 4.70 -0.52 -7.69; Ir 2.77 1.20 -8.56; Ir -1.09 3.73 8.22; Ir 0.85 -3.10 -8.56; Ir -1.08 1.16 9.09; Ir 4.68 4.61 6.53; Ir 2.76 3.73 8.21; Ir 4.68 -0.56 8.21; Ir -1.08 -1.40 -9.37; Ir 2.76 1.16 9.08; Ir -3.00 -3.10 -8.56; Ir 0.84 -3.14 9.09; Ir 0.85 2.90 -9.37; Ir 2.77 -1.40 -9.37; Ir -1.08 -1.44 9.89; Ir -3.01 -3.14 9.09; Ir -3.00 2.90 -9.37; Ir 0.84 0.34 -10.26; Ir 0.84 2.86 9.89; Ir 2.76 -1.44 9.89; Ir -3.00 0.34 -10.26; Ir -3.01 2.86 9.89; Ir 0.84 0.31 10.78; Ir 4.69 2.90 -9.37; Ir -1.08 -3.96 -10.26; Ir -3.00 0.31 10.79; Ir 4.69 5.50 -8.56; Ir 4.69 0.34 -10.27; Ir 4.69 2.86 9.89; Ir -1.08 2.05 -11.17; Ir 0.84 -2.24 -11.17; Ir -1.08 -3.99 10.79; Ir 4.68 5.46 9.09; Ir 2.77 4.64 -10.27; Ir 2.77 2.05 -11.17; Ir 4.69 0.31 10.79; Ir -3.00 -2.24 -11.17; Ir -1.08 -0.48 -11.83; Ir -1.08 2.03 11.69; Ir 0.84 -2.27 11.69; Ir 2.76 4.61 10.79; Ir 2.77 -0.48 -11.83; Ir 2.77 2.03 11.69; Ir -3.00 -2.27 11.69; Ir -1.08 -0.51 12.36; Ir 0.84 3.81 -11.83; Ir 2.77 -0.51 12.36; Ir 0.84 3.79 12.36; Ir -3.00 -4.78 -11.83; Ir 0.84 1.24 -13.03; Ir 4.69 3.81 -11.83; Ir -1.08 -3.05 -13.03; Ir -3.00 1.24 -13.03; Ir -3.00 -4.81 12.36; Ir 2.77 -3.05 -13.03; Ir 4.69 6.35 -11.17; Ir 4.69 3.79 12.36; Ir 4.69 1.24 -13.03; Ir 4.69 6.33 11.69"}, "run_times": ["relaxations with the learned potential PET-MAD, which propose the guest's sites, 3 runs (108 to 150 atoms): 124 to 425 s each on 16 vCPUs (AMD EPYC, Intel Xeon).", "r²SCAN relaxation, 3 runs (108 to 109 atoms): 135 to 281 s each on 8 vCPUs (AMD EPYC).", "r²SCAN single point, with a search for lower electronic states, in the DFT code, 2 runs (108 to 150 atoms): 302 to 1,207 s each on 16 vCPUs (AMD EPYC).", "r²SCAN single point, with a search for lower electronic states, in the DFT code, 7 runs (108 to 151 atoms): 45 to 125 s each on one H200.", "r²SCAN single point, with a search for lower electronic states, in the DFT code, 4 runs (109 to 151 atoms): 46 to 130 s each on one H100.", "PBEsol stresses of the perfect crystal, for its lattice, in the DFT code (1 atoms): 5 s on 16 vCPUs (AMD EPYC).", "PBEsol single point, with a search for lower electronic states, in the DFT code, 6 runs (108 to 151 atoms): 22 to 130 s each on one H200.", "RPBE stresses of the perfect crystal, for its lattice, in the DFT code (1 atoms): 5 s on 16 vCPUs (AMD EPYC).", "RPBE single point, with a search for lower electronic states, in the DFT code, 3 runs (108 to 151 atoms): 25 to 48 s each on one H200.", "RPBE single point, with a search for lower electronic states, in the DFT code, 4 runs (108 to 151 atoms): 30 to 52 s each on one H100.", "r²SCAN relaxation, 8 runs (150 to 151 atoms): 15 to 23 s each on one H200.", "r²SCAN relaxation, 8 runs (150 to 151 atoms): 15 to 28 s each on one H100.", "PBEsol single point, with a search for lower electronic states, in the DFT code (151 atoms): 32 s on one H100.", "r²SCAN relaxation (150 atoms): 446 s on 16 vCPUs (Intel Xeon)."]}